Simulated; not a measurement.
{"formula": "AuP10", "space_group": "P-1", "property": "band gap", "method": {"name": "HSE06, without phonons or spin–orbit coupling, but for the values that name the coupling", "program": "dft", "known_error": "In our tests on 150 semiconductors to which it gave 1 to 4 eV, HSE06 missed the measured gap by 0.3 eV on average, and was up to about 1 eV too narrow in ionic ones."}, "notes": ["HSE06's band edges were sought on its k-mesh, at points where the ground state's bands lie at or near their edges, and where its own levels pointed to a narrower gap. So a place that symmetry doesn't fix is usually taken from those bands, and is only rough.", "The change that spin–orbit coupling makes to the gap is from HSE06 made self-consistent with it.", "Coordinates of k are in the reciprocal axes of the conventional cell."], "structure": {"cell": {"a": 7.367, "b": 11.62, "c": 11.958, "alpha": 67.71, "beta": 83.21, "gamma": 83.88}, "sites": [["Au", "2i", 0.2291, 0.1264, 0.464], ["Au", "2i", 0.2248, 0.8258, 0.7619], ["P", "2i", 0.0625, 0.3158, 0.9173], ["P", "2i", 0.0618, 0.5446, 0.6893], ["P", "2i", 0.0722, 0.826, 0.4589], ["P", "2i", 0.0794, 0.0985, 0.1936], ["P", "2i", 0.1699, 0.8941, 0.2609], ["P", "2i", 0.1791, 0.1242, 0.0029], ["P", "2i", 0.1741, 0.6268, 0.4992], ["P", "2i", 0.1892, 0.3532, 0.7316], ["P", "2i", 0.2276, 0.4325, 0.9754], ["P", "2i", 0.2387, 0.6039, 0.7945], ["P", "2i", 0.2538, 0.2062, 0.2442], ["P", "2i", 0.2525, 0.9002, 0.54], ["P", "2i", 0.4717, 0.9033, 0.2648], ["P", "2i", 0.4878, 0.4296, 0.2936], ["P", "2i", 0.4744, 0.635, 0.5117], ["P", "2i", 0.4813, 0.1442, 0.0066], ["P", "2i", 0.4955, 0.6538, 0.0604], ["P", "2i", 0.4956, 0.1631, 0.5364], ["P", "2i", 0.4983, 0.8901, 0.8001], ["P", "2i", 0.4938, 0.3712, 0.7486]], "relaxed_in": "r²SCAN+rVV10", "starting_structure": "a guess, made by putting other elements into another crystal's structure, and relaxing or resizing it with learned potentials"}, "values": {"band_gap_eV": 1.52, "gap_type": "indirect", "valence_top_at": "near k = (0.03, 0.12, −0.26)", "conduction_bottom_at": "near k = (0.24, −0.42, 0.01)", "least_direct_gap_eV": 1.59, "least_direct_gap_at": "zone-boundary point k = (0, 0, 0.5)", "band_gap_with_spin_orbit_eV": 1.52, "least_direct_gap_with_spin_orbit_eV": 1.59}, "ground_state": {"method": "r²SCAN+rVV10", "program": "dft", "energy_above_hull_meV_per_atom": 8, "band_gap_eV": 1.06, "band_gap_with_spin_orbit_eV": 1.06, "magnetic_order": "none"}, "notes_on_the_results": {"notes": ["At their nearest, the two edges' k-points lie 0.30 Å⁻¹ apart."]}, "run_times": {"this_property": ["HSE06 single point with band energies, 2 runs (44 atoms, 8 k-points): 45 s (bands at 3 k-points) and 65 s (bands at 9 k-points) on 32 vCPUs (AMD EPYC).", "HSE06+SOC single point with band energies (44 atoms, 8 k-points, bands at 3 k-points): 4.5 min on 32 vCPUs (AMD EPYC).", "Together these used 3.4 vCPU-hours."]}}